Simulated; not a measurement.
{"film": "amorphous InGaZnO₄ of low density (5.24 g/cm³)", "defect": "an added N₂ molecule", "series": "N₂ molecules in amorphous InGaZnO₄ of low density (5.24 g/cm³), from site to site", "method": "Plane-wave PAW DFT in our DFT code, at the one k-point (¼, ¼, ¼) and at the film's own fixed lattice. r²SCAN found the structures, with the middle of a smooth cutoff at 330 eV in the searches and then at 540 eV. HSE06, DD-PBE0 and HISS are single points at those structures, at 510 eV. DD-PBE0 has 1/ε∞ = 0.307 of exact exchange, by the film's calculated ε∞, and HISS is a double range-separated hybrid. An even number of electrons was relaxed without spin, and then tested for a lower magnetic state in r²SCAN, but not in the hybrids. \"HSE06, relaxed\" is no single point, but has each structure converged again in HSE06. At each charge DFT relaxed starting structures about the site. Where a first round of those gave a form of the wanted sort, with an even number of electrons, a learned potential proposed more. The lowest form of that sort was taken, which needn't be the lowest in the cell. Where hops were searched, it then settled, step by step, into any lower minimum that it reaches with its charge kept, either over less than 0.2 eV or, if that minimum is no hop away, by a way no higher than its lowest hop. The film wasn't annealed about it. Only whole, neutral N₂ was searched. The first starts lay within about 3.5 Å of the chosen O, and were followed wherever they relaxed to. No dispersion correction was added, which would lower a molecule's energy in the film. Its turning and rattling are treated as harmonic vibrations, which is crude in a wide void. A formation energy counts from the free molecule at rest. The edges are from a 2×2×2 mesh through Γ. Electrons that spread over more than a quarter of the atoms are the band's, and give no value. Atoms' charges and spins, lengths and harmonic wavenumbers are r²SCAN's, the last with all but the defect's own atoms held. A free energy adds the ideal gases, those atoms' modes and an O₂'s spin states, less the chosen O's three modes for each O of the film that those atoms include or replace, and no other change in the film's vibrations or edges. To see whether the glass itself had relaxed, each of r²SCAN's forms was undone and relaxed, which can miss a gain. A form one hop away wasn't, and may include one. It's the end of a hop that was recorded, and others may end lower. In, Ga and Zn count as bonded to O, F or N within 2.65, 2.35 and 2.5 Å, and to Cl within 0.35 more. Two anions are bonded within 2.1 Å, or 2.3 with Cl. A metal's count of O leaves out an added O₂. Its bond to O is broken or made if it passes that length by 0.15 Å on both sides. Coordinates are in Å from the middle of the defect's anions, or from the O that has most of a lone hole, as are a form's distances to the chosen site and to other forms. The film's change leaves out any atom that is added or taken out, with its bonds.", "film's_making": "The film is modelled by 8 cubic, periodic and stoichiometric cells of 168 atoms, with no surface and no hydrogen of their own. A learned potential cooled each from a melt, at 10 K/ps from 1,900 to 700 K, in a swollen box that it then released, which left it less dense, with wider voids. r²SCAN relaxed the cells to zero pressure, though a cube keeps a shear stress of about 1 GPa, and aged them: it put a vacancy (neutral, and +2) or a proton at each O, or a hydride beside each metal atom, relaxed, undid that and relaxed again, and kept any form that was over 0.04 eV lower with no O–O or metal–metal bond. A wider search can still find lower ones. A sputtered or ALD film isn't made so, and its structure may differ.", "known_errors": "At 30 sites of ten such defects in three compositions, r²SCAN's search was repeated with up to twice the starts and other random shakes. Of their 55 forms, 51 kept their energy within 0.05 eV. The other four differed by 0.3 to 0.5 eV (20 to 35% of r²SCAN's mean gap), two each way, so a search can miss a lower form. In cells four times as large, relaxed again in r²SCAN at the lower cutoff and with no new search, 55 formation energies moved by 0.13 eV, and 39 levels by 0.12 (root mean squares; both about 9% of that gap). Those of charged added O, of two holes and of two trapped electrons moved by up to 0.5. At the same structures, 16 r²SCAN levels differed in VASP by 0.04 eV, and 47 formation energies by 0.08 (root mean squares; 3 and 6% of that gap).", "lab_check": "No energy or level of this defect in an amorphous film was compared with a measurement, so those and their trends with composition are unchecked.", "cell": {"atoms": "In24 Ga24 Zn24 O96", "side_Å": 13.43, "film's_density_g/cm³": 5.24}, "site": "cell 7, site 167, an O that was chosen beside its cell's widest void", "cell's_gap_eV": {"r²SCAN": 1.35, "HSE06": 2.48, "DD-PBE0": 3.72, "HISS": 3.36, "HSE06, relaxed": 2.5}, "charges": [{"charge": "0", "starting_structures": "27", "it_is": "an N₂ molecule", "bonds": ["N–N at 1.093 Å"], "its_anions": [{"atom": "N", "its_metals_(and_how_many_O_each_has)": "none", "Bader_charge_e": -0.01}, {"atom": "N", "its_metals_(and_how_many_O_each_has)": "none", "Bader_charge_e": -0.01}], "from_the_chosen_site_Å": 3.68, "film's_change": {"furthest_move": "O by 0.02 Å"}, "atoms_within_3.5_Å_xyz": "N 0.17 -0.05 -0.52; N -0.17 0.05 0.52; O -0.56 -2.94 -1.73", "its_own_atoms'_wavenumbers_cm⁻¹": [2422, 109, 87, 61, 38, 33], "formation_energy_eV": {"r²SCAN": -0.15, "HSE06": -0.01, "DD-PBE0": -0.01, "HISS": -0.03, "HSE06, relaxed": -0.02}, "to_add_for_a_free_energy_eV": {"against": "1 bar of N₂", "100 °C": 0.42}}], "note_on_the_runs": "A run of rough relaxations has up to four, with the time of all and the steps of the longest.", "run_times": ["rough r²SCAN relaxations of a search, in our DFT code, 8 runs (168 to 170 atoms): 131 to 1,024 s each on 4 vCPUs (AMD EPYC, Intel Xeon).", "relaxations with a learned potential, and not DFT (170 atoms): 5 s on one shared H100.", "r²SCAN relaxation and single point, in our DFT code (170 atoms): 516 s on 8 vCPUs (Intel Xeon).", "single points in HSE06, DD-PBE0, HISS, with the search for lower states, in our DFT code (170 atoms): 85 s on one H100.", "HSE06 relaxation and single point, in our DFT code (170 atoms): 30 s on one H100.", "r²SCAN force constants by finite differences, in our DFT code, 2 runs (168 to 170 atoms): 309 to 613 s each on 8 vCPUs (AMD EPYC, Intel Xeon).", "the molecule N₂ in each method, with its modes, in our DFT code (2 atoms): 323 s on 8 vCPUs (Intel Xeon).", "rough r²SCAN relaxations of a search, in our DFT code (168 atoms): 51 s on 8 vCPUs (AMD EPYC).", "r²SCAN relaxation and single point, in our DFT code (168 atoms): 15 s on one H200.", "single points in HSE06, DD-PBE0, HISS, with the search for lower states, in our DFT code (168 atoms): 51 s on one H200.", "HSE06 relaxation and single point, in our DFT code (168 atoms): 26 s on one H200.", "single points in r²SCAN, HSE06, DD-PBE0, HISS, with the search for lower states, in our DFT code (168 atoms): 134 s on one H200.", "single points in HSE06, with the search for lower states, in our DFT code (168 atoms): 38 s on one H200."]}